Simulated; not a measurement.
{"formula": "Be4B6O12S", "space_group": "I-43m", "property": "Bader charges", "method": {"name": "r²SCAN, with Bader's analysis of the density", "program": "our DFT code", "known_error": "In our tests on over 100 crystals, our DFT code's and VASP's mean charges of an element differed by 0.01 e in the median, and by about 0.3 e at most, in perchlorates, where our DFT code's match a calculation with all the electrons."}, "notes": ["A Bader charge is not an oxidation state: in a salt it's usually smaller, and in an alloy it also counts how the atoms share the space.", "Our own script averages the atoms' charges, and gives any maximum of the density on a bond between two like atoms of a non-metal or metalloid to those atoms.", "The remaining notes are on the crystal's structure and ground state.", "The gap in r²SCAN is typically 20 to 30% too narrow, by our tests."], "structure": {"cell": {"a": 7.159}, "sites": [["Be", "8c", 0.1755, 0.1755, 0.1755], ["B", "12d", 0.25, 0.5, 0], ["O", "24g", 0.1367, 0.1367, 0.3973], ["S", "2a", 0, 0, 0]], "relaxed_in": "r²SCAN", "starting_structure": "a guess, made by putting other elements into another crystal's structure, and relaxing or resizing it with learned potentials"}, "values": {"mean_charges_e": {"Be": 1.75, "B": 2.44, "O": -1.67, "S": -1.64}, "mean_basin_volumes_Å3": {"Be": 1.5, "B": 1.1, "O": 11.8, "S": 29.5}}, "ground_state": {"method": "r²SCAN", "program": "our DFT code", "energy_above_hull_meV_per_atom": 0, "magnetic_order": "none"}, "run_times": {"this_property": ["Our DFT code, r²SCAN single point with Bader charges (23 atoms, 6×6×6 k-mesh): 52 s on 4 vCPUs (Intel Xeon)."]}}